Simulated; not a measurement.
{"material": "P-31m Ta₂N(11-2-1) on P4₂/mnm MnO₂(100)", "family": "metals on semiconductors and insulators", "design": {"substrate": "MnO2", "film": "Ta2N", "fit": 1}, "method": "One abrupt interface between two stoichiometric slabs in vacuum, at 0 K, with the film strained to the substrate. Indices are on the axes of each space group's standard setting. Each crystal was relaxed beforehand in r²SCAN+rVV10 in VASP. The learned potential PET-MAD ranked its faces and endings, and with D3 chose the arrangement, and but for magnetic metals and some other magnets set the film's thinning and inner displacements and each slab's far face, which DFT holds as they are. r²SCAN+rVV10 in our DFT code (PAW, 480 eV, dipole correction) relaxed up to 6 Å on each side of the interface, and the same atoms of each slab alone, for up to three pairs of endings. The values are those of the pair with the highest work of separation less the cost of its two cuts, which is the potential's less what the bare slabs gain in DFT. Band edges are those of the unstrained bulk crystals in HSE06, plus any spin–orbit shift from r²SCAN in VASP, lined up by the atoms' potentials in each slab's middle, and followed to the interface along any field there.", "check_against_measurements": {"summary": "The barriers were compared with published measurements on 249 pairs, whatever face was measured and with a pair's two barriers related by its measured gap, and were 0.45 eV off for electrons and 0.53 for holes (root mean square), with the largest misses on wide gaps. Their differences between two substrates under one metal beat predicting none, though for electrons only narrowly without the gaps of over 5 eV, but those between two metals on one substrate didn't: they were 0.44 eV off against 0.38, though 70% of those measured at 0.2 eV or more had the right sign. The works were compared with those of 62 pairs, mostly from liquid drops on ceramics or glass and then raised by 28% (the median by which the solid metals' calculated surface energies exceed their liquids' measured surface tensions), and were 0.76 J/m² too high on average, most of all on nitrides, SiC and diamond, and their differences were worse than predicting none (1.04 against 0.54 J/m²). The dipole is unchecked. Where two metals' barriers were calculated to differ by 0.65 eV or more, the measured difference was typically a third of that, so a ranking of metals is the calculation's, and may not hold in real contacts. The 25 electron barriers that were calculated at 0.6 eV or less, with 1.5 eV or more for holes, were 0.5 eV too low on average. About a fifth of the library was added after this comparison: most of its magnets, ordered alloys and semimetals, every crystal of over 24 atoms, and those with Pr, Nd or a noble gas. Eleven electron barriers with those metals, seven of them Cr's, were then 0.77 eV off, or 0.43 without Cr on BN, which was 2.2 eV too low. Three more were stopped unfinished.", "properties": {"electron barrier": {"bar": "missed, with an error in a change of substrate of 0.63 eV, against a bar of 0.40 and 1.31 for predicting no change", "least_change_taken_as_resolved": "0.65 eV"}, "hole barrier": {"bar": "missed, with an error in a change of substrate of 0.80 eV, against a bar of 0.40 and 1.71 for predicting no change", "least_change_taken_as_resolved": "0.8 eV"}}, "failed": {"a barrier's change between two metals on one substrate": "an error of 0.44 eV, against a bar of 0.40 and 0.38 for predicting no change", "work of separation": "an error in a change of 1.04 J/m², against a bar of 0.45 and 0.54 for predicting no change"}}, "known_limit": "Against measurements of liquid metals on crystals with a gap, this method's works of separation did worse than predicting no change. They are those of ideal, clean faces, and can be many times the measured ones, above all on diamond, SiC and nitrides.", "warnings": ["HSE06 can miss a magnet's gap by over 1 eV. It makes those of iron(III)'s and chromium(III)'s oxides too wide, and those of manganese(II)'s compounds too narrow.", "Nothing tests how far the two crystals would react in time, or whether this interface could be grown. Other faces, endings or oxygen contents can give very different values."], "caution": "Some of these results are doubtful; see the notes after them.", "substrate": {"formula": "MnO2", "space_group": "P4_2/mnm", "lattice_lengths_A": [4.381, 4.381, 2.862], "face": "(100)", "cells_in_the_ending": 1, "outer_planes_before_relaxing": "O, Mn at 0.9 Å, O at 1.7 Å, O at 2.2 Å", "on_the_relaxed_bare_face": "each element's outermost atom lies at a depth of 0.0 Å for O and 0.9 Å for Mn", "space_group_note": "The group is that without the spins. The cell was relaxed in a magnetic order of lower symmetry.", "hse06_gap_eV": 1.77, "r2scan_rvv10_gap_without_spin_orbit_coupling_eV": 0.38, "spin_orbit_coupling_included": false, "bare_ionisation_energy_eV": 8.59, "bare_electron_affinity_eV": 6.81}, "film": {"formula": "Ta2N", "space_group": "P-31m", "lattice_lengths_A": [5.279, 5.279, 4.923], "face": "(11-2-1)", "cells_in_the_ending": 1, "outer_planes_before_relaxing": "Ta₃N₂, Ta₃ at 0.4 Å, N at 1.3 Å, Ta₃N₂ at 2.4 Å", "on_the_relaxed_bare_face": "each element's outermost atom lies at a depth of 0.0 Å for N and 0.2 Å for Ta", "note": "The lattice lengths are the unstrained crystal's, and the bare levels the strained film's.", "bare_work_function_eV": 4.29}, "fit": "1 cell of Ta₂N(11-2-1) on 4 of MnO₂(100), with [1-21-3] along [01-2], in 50.2 Å² and 165 atoms; the film is strained by +2.5% and −4.2% in the plane and +0.8% along its normal", "values": {"electron_barrier_eV": 0.19, "hole_barrier_eV": 1.59, "work_of_separation_J_per_m2": 4.55, "shortest_distance_across_A": 2.01, "interface_dipole_eV": -2.7}, "standard_errors": {"electron_barrier_eV": 0.2, "hole_barrier_eV": 0.2, "interface_dipole_eV": 0.2}, "definitions": {"electron_barrier_eV": "The substrate's conduction edge less the Fermi level.", "hole_barrier_eV": "The Fermi level less the substrate's valence edge.", "work_of_separation_J_per_m2": "The energy to part the interface into two relaxed slabs, with the film still strained.", "shortest_distance_across_A": "The shortest distance between an atom of the substrate and one of the film.", "interface_dipole_eV": "How far joining raises the film's levels against the substrate's, from where a common vacuum level puts them.", "standard_errors": "Rough allowances for tied endings, a field in a slab, charge in r²SCAN's bands or a semimetal's gap on the k-mesh. They aren't statistical, and leave out the method's own error."}, "search": ["the learned potential PET-MAD, with D3's dispersion, relaxed 32 placings of 2 pairs of endings, and has a work of separation of 3.44 J/m² for this one", "MnO₂ ends, before relaxing and in one cell of its face, in O, Mn at 0.9 Å, O at 1.7 Å, O at 2.2 Å", "Ta₂N ends, before relaxing and in one cell of its face, in Ta₃N₂, Ta₃ at 0.4 Å, N at 1.3 Å, Ta₃N₂ at 2.4 Å", "the potential has no spin, and was given Ge in place of Mn"], "other_endings": ["in the same DFT with Ta₂N ending in N, Ta₃N₂ at 1.1 Å, Ta₃ at 1.3 Å, N at 2.3 Å, which ranks 0.88 J/m² behind: electron barrier 0.20 eV, hole barrier 1.57 eV, dipole −2.82 eV and work of separation 3.65 J/m², with a bare work function of 4.20 eV for Ta₂N and Ta–O nearest across (its joined cell's furthest atom, of O, moved 1.41 Å; less sure, for charge in r²SCAN's own bands, a rearranged joined cell and the start of a reaction or of mixing)"], "bonding": "shortest distance across 2.01 Å (Ta–O, the film's atom first); contacts within 1.17 times their covalent radii and 0.7 Å of both atoms' shortest: Ta–O 19.9 per nm² at 2.01–2.12 Å, Ta–Mn 4.0 per nm² at 3.22–3.37 Å", "magnetism": ["bulk MnO₂ is antiferromagnetic, with 2.7 µB on Mn, which came lowest from 7 collinear starts in VASP's r²SCAN before it was relaxed, by 5 meV for each magnetic atom; longer and non-collinear orders weren't tried, and the real crystal's may differ", "in our DFT code's spheres, which differ from VASP's, its magnetic atoms nearest the interface have 2.9 to 3.3 µB on Mn, against 2.4 µB on Mn at the bare face; inside the slab they have 2.4 µB on Mn", "MnO₂'s cells are counted as magnetic ones, and its slab's moments needn't cancel", "with spins started as in the bulk, the joined cell has 4.6 µB, and its parts 0.0"], "moments_of_the_structures_atoms_bohr_magnetons": [-0.03, -2.41, -0.03, 0.04, 2.38, 0.05, -0.04, -2.4, -0.05, 0.05, 2.4, 0.05, -0.05, -2.39, -0.05, 0.05, 2.4, 0.05, -0.05, -2.39, -0.04, 0.05, 2.42, 0.03, -0.05, -2.25, -0.0, 0.08, 3.18, 0.02, -0.03, -2.41, -0.03, 0.04, 2.38, 0.05, -0.04, -2.4, -0.05, 0.05, 2.4, 0.05, -0.05, -2.4, -0.05, 0.05, 2.4, 0.05, -0.05, -2.39, -0.04, 0.05, 2.43, 0.03, -0.05, -2.27, -0.01, 0.07, 3.13, 0.01, -0.03, -2.41, -0.03, 0.04, 2.38, 0.05, -0.04, -2.4, -0.05, 0.05, 2.4, 0.05, -0.05, -2.4, -0.05, 0.05, 2.4, 0.05, -0.05, -2.39, -0.04, 0.05, 2.42, 0.03, -0.06, -2.27, -0.03, 0.04, 3.28, 0.02, -0.03, -2.41, -0.03, 0.04, 2.38, 0.05, -0.04, -2.4, -0.05, 0.05, 2.4, 0.05, -0.05, -2.4, -0.05, 0.05, 2.4, 0.05, -0.05, -2.39, -0.04, 0.05, 2.42, 0.03, -0.05, -2.28, 0.01, 0.01, 2.93, -0.0, 0.0, 0.0, 0.0, 0.0, -0.0, 0.0, -0.0, 0.0, 0.0, 0.0, -0.0, 0.0, 0.0, 0.0, 0.0, -0.0, 0.0, 0.0, 0.0, 0.0, 0.0, 0.0, -0.0, 0.0, -0.0, -0.0, -0.0, -0.0, 0.02, 0.0, -0.0, 0.0, 0.0, 0.0, 0.0, 0.0, 0.0, -0.07, 0.02, 0.0, 0.01, 0.02, -0.02, -0.01, 0.02], "structure": {"cell_A": [[5.725, 4.381, 0.0], [-5.725, 4.381, 0.0], [0.0, 0.0, 48.0]], "symbols": "O Mn O O Mn O O Mn O O Mn O O Mn O O Mn O O Mn O O Mn O O Mn O O Mn O O Mn O O Mn O O Mn O O Mn O O Mn O O Mn O O Mn O O Mn O O Mn O O Mn O O Mn O O Mn O O Mn O O Mn O O Mn O O Mn O O Mn O O Mn O O Mn O O Mn O O Mn O O Mn O O Mn O O Mn O O Mn O O Mn O O Mn O O Mn O O Mn O O Mn O N Ta Ta Ta N N Ta Ta Ta N Ta Ta Ta N N Ta Ta Ta N Ta Ta Ta N N Ta Ta Ta N Ta Ta Ta N N Ta Ta Ta N Ta Ta Ta N N Ta Ta Ta", "substrate_atoms": 120, "positions_from_the_learned_potential_A": [[2.86, 2.79, 7.06], [-1.43, 6.65, 8.03], [-2.86, 5.57, 8.8], [4.29, 3.45, 9.42], [-2.86, 4.38, 10.24], [-1.43, 5.23, 11.08], [2.86, 3.04, 11.59], [-1.43, 6.57, 12.45], [-2.86, 5.71, 13.31], [4.29, 3.52, 13.78], [-2.86, 4.38, 14.64], [-1.43, 5.24, 15.5], [2.86, 3.05, 15.97], [-1.43, 6.57, 16.83], [-2.86, 5.71, 17.69], [4.29, 3.52, 18.16], [-2.86, 4.38, 19.02], [-1.43, 5.24, 19.88], [2.86, 3.05, 20.35], [-1.43, 6.57, 21.21], [-2.86, 5.71, 22.07], [4.29, 3.52, 22.54], [-2.86, 4.38, 23.4], [-1.43, 5.21, 24.32], [2.86, 3.06, 24.82], [-1.43, 6.57, 25.62], [-2.87, 5.71, 26.48], [4.28, 3.46, 27.11], [-2.85, 4.39, 27.75], [-0.75, 6.19, 29.42], [-0.0, 2.79, 7.06], [1.43, 2.26, 8.03], [0.0, 1.19, 8.8], [1.43, 3.45, 9.42], [0.0, 8.76, 10.24], [-4.29, 5.23, 11.08], [-0.0, 3.04, 11.59], [1.43, 2.19, 12.45], [-0.0, 1.33, 13.31], [1.43, 3.52, 13.78], [-0.0, 0.0, 14.64], [-4.29, 5.24, 15.5], [-0.0, 3.05, 15.97], [1.43, 2.19, 16.83], [-0.0, 1.33, 17.69], [1.43, 3.52, 18.16], [-0.0, 0.0, 19.02], [-4.29, 5.24, 19.88], [-0.0, 3.05, 20.35], [1.43, 2.19, 21.21], [-0.0, 1.33, 22.07], [1.43, 3.52, 22.54], [-0.0, 0.0, 23.4], [-4.29, 5.19, 24.3], [0.02, 3.03, 24.78], [1.42, 2.14, 25.58], [-0.01, 1.31, 26.52], [1.43, 3.39, 27.07], [-5.66, 4.4, 27.97], [-0.63, 3.36, 29.35], [-0.0, 7.17, 7.06], [1.43, 6.65, 8.03], [0.0, 5.57, 8.8], [-4.29, 3.45, 9.42], [0.0, 4.38, 10.24], [1.43, 5.23, 11.08], [-0.0, 7.42, 11.59], [1.43, 6.57, 12.45], [-0.0, 5.71, 13.31], [-4.29, 3.52, 13.78], [-0.0, 4.38, 14.64], [1.43, 5.24, 15.5], [-0.0, 7.43, 15.97], [1.43, 6.57, 16.83], [-0.0, 5.71, 17.69], [-4.29, 3.52, 18.16], [-0.0, 4.38, 19.02], [1.43, 5.24, 19.88], [-0.0, 7.43, 20.35], [1.43, 6.57, 21.21], [-0.0, 5.71, 22.07], [-4.29, 3.52, 22.54], [-0.0, 4.38, 23.4], [1.43, 5.21, 24.32], [-0.01, 7.44, 24.82], [1.43, 6.57, 25.6], [0.01, 5.7, 26.56], [-4.27, 3.45, 27.05], [-0.01, 4.31, 27.8], [1.36, 4.85, 28.98], [-2.86, 2.79, 7.06], [-1.43, 2.26, 8.03], [2.86, 5.57, 8.8], [-1.43, 3.45, 9.42], [2.86, 4.38, 10.24], [4.29, 5.23, 11.08], [-2.86, 3.04, 11.59], [-1.43, 2.19, 12.45], [2.86, 5.71, 13.31], [-1.43, 3.52, 13.78], [2.86, 4.38, 14.64], [4.29, 5.24, 15.5], [-2.86, 3.05, 15.97], [-1.43, 2.19, 16.83], [2.86, 5.71, 17.69], [-1.43, 3.52, 18.16], [2.86, 4.38, 19.02], [4.29, 5.24, 19.88], [-2.86, 3.05, 20.35], [-1.43, 2.19, 21.21], [2.86, 5.71, 22.07], [-1.43, 3.52, 22.54], [2.86, 4.38, 23.4], [4.29, 5.2, 24.31], [-2.86, 3.03, 24.79], [-1.41, 2.16, 25.57], [2.85, 5.72, 26.54], [-1.43, 3.5, 26.93], [2.81, 4.39, 27.73], [3.86, 4.84, 29.1], [-0.37, 4.76, 40.94], [1.43, 4.75, 40.1], [1.51, 1.84, 40.01], [-4.22, 3.29, 40.01], [3.03, 3.29, 40.14], [3.02, 6.22, 40.14], [4.54, 4.76, 39.7], [-1.16, 3.3, 39.81], [-1.15, 6.22, 39.81], [-4.95, 4.76, 38.74], [-2.96, 4.76, 37.84], [2.82, 6.21, 37.81], [2.82, 3.3, 37.81], [-1.38, 3.33, 37.64], [-1.38, 6.19, 37.64], [0.21, 4.76, 37.47], [0.13, 7.67, 37.43], [0.13, 1.85, 37.43], [2.11, 4.76, 36.45], [4.02, 4.75, 35.46], [-1.67, 6.22, 35.47], [-1.67, 3.3, 35.47], [-0.12, 7.7, 35.3], [-0.12, 1.82, 35.3], [-4.27, 4.76, 35.11], [1.42, 3.31, 35.09], [1.41, 6.21, 35.08], [-2.37, 4.76, 34.1], [-0.47, 4.76, 33.07], [-0.38, 1.84, 33.17], [-0.4, 7.68, 33.15], [1.13, 3.33, 32.92], [1.12, 6.19, 32.9], [2.7, 4.77, 32.77], [-3.09, 3.3, 32.74], [-3.07, 6.23, 32.74], [4.67, 4.77, 31.81], [-4.8, 4.76, 30.92], [0.85, 6.2, 30.74], [0.88, 3.32, 30.8], [-3.37, 3.23, 30.47], [2.35, 1.9, 30.45], [-1.95, 4.77, 30.33], [4.02, 3.23, 30.6], [-1.7, 1.93, 30.6]], "relaxed_positions_A": [[2.86, 2.79, 7.06], [-1.43, 6.65, 8.03], [-2.86, 5.57, 8.8], [4.29, 3.45, 9.42], [-2.86, 4.38, 10.24], [-1.43, 5.23, 11.08], [2.86, 3.04, 11.59], [-1.43, 6.57, 12.45], [-2.86, 5.71, 13.31], [4.29, 3.52, 13.78], [-2.86, 4.38, 14.64], [-1.43, 5.24, 15.5], [2.86, 3.05, 15.97], [-1.43, 6.57, 16.83], [-2.86, 5.71, 17.69], [4.29, 3.52, 18.16], [-2.86, 4.38, 19.02], [-1.43, 5.24, 19.88], [2.86, 3.05, 20.35], [-1.43, 6.57, 21.21], [-2.86, 5.71, 22.07], [4.29, 3.52, 22.54], [-2.86, 4.38, 23.4], [-1.43, 5.26, 24.23], [2.86, 3.09, 24.76], [-1.43, 6.56, 25.56], [-2.85, 5.69, 26.41], [4.29, 3.31, 27.08], [-2.94, 4.29, 27.63], [-0.41, 6.15, 29.39], [-0.0, 2.79, 7.06], [1.43, 2.26, 8.03], [0.0, 1.19, 8.8], [1.43, 3.45, 9.42], [0.0, 8.76, 10.24], [-4.29, 5.23, 11.08], [-0.0, 3.04, 11.59], [1.43, 2.19, 12.45], [0.0, 1.33, 13.31], [1.43, 3.52, 13.78], [0.0, 0.0, 14.64], [-4.29, 5.24, 15.5], [0.0, 3.05, 15.97], [1.43, 2.19, 16.83], [0.0, 1.33, 17.69], [1.43, 3.52, 18.16], [0.0, 0.0, 19.02], [-4.29, 5.24, 19.88], [0.0, 3.05, 20.35], [1.43, 2.19, 21.21], [0.0, 1.33, 22.07], [1.43, 3.52, 22.54], [0.0, 0.0, 23.4], [-4.3, 5.25, 24.24], [-0.0, 3.09, 24.79], [1.44, 2.17, 25.58], [0.01, 1.32, 26.45], [1.49, 3.31, 27.07], [-5.7, 4.33, 27.81], [-0.35, 3.41, 29.42], [-0.0, 7.17, 7.06], [1.43, 6.65, 8.03], [0.0, 5.57, 8.8], [-4.29, 3.45, 9.42], [0.0, 4.38, 10.24], [1.43, 5.23, 11.08], [-0.0, 7.42, 11.59], [1.43, 6.57, 12.45], [0.0, 5.71, 13.31], [-4.29, 3.52, 13.78], [0.0, 4.38, 14.64], [1.43, 5.24, 15.5], [0.0, 7.43, 15.97], [1.43, 6.57, 16.83], [0.0, 5.71, 17.69], [-4.29, 3.52, 18.16], [0.0, 4.38, 19.02], [1.43, 5.24, 19.88], [0.0, 7.43, 20.35], [1.43, 6.57, 21.21], [0.0, 5.71, 22.07], [-4.29, 3.52, 22.54], [0.0, 4.38, 23.4], [1.44, 5.26, 24.24], [0.01, 7.48, 24.79], [1.43, 6.54, 25.58], [-0.01, 5.67, 26.37], [-4.36, 3.25, 27.19], [0.01, 4.34, 27.66], [1.62, 4.83, 29.14], [-2.86, 2.79, 7.06], [-1.43, 2.26, 8.03], [2.86, 5.57, 8.8], [-1.43, 3.45, 9.42], [2.86, 4.38, 10.24], [4.29, 5.23, 11.08], [-2.86, 3.04, 11.59], [-1.43, 2.19, 12.45], [2.86, 5.71, 13.31], [-1.43, 3.52, 13.78], [2.86, 4.38, 14.64], [4.29, 5.24, 15.5], [-2.86, 3.05, 15.97], [-1.43, 2.19, 16.83], [2.86, 5.71, 17.69], [-1.43, 3.52, 18.16], [2.86, 4.38, 19.02], [4.29, 5.24, 19.88], [-2.86, 3.05, 20.35], [-1.43, 2.19, 21.21], [2.86, 5.71, 22.07], [-1.43, 3.52, 22.54], [2.86, 4.38, 23.4], [4.29, 5.26, 24.25], [-2.87, 3.1, 24.8], [-1.43, 2.16, 25.59], [2.86, 5.69, 26.44], [-1.46, 3.39, 27.08], [2.88, 4.27, 27.73], [4.24, 4.91, 28.99], [0.05, 4.76, 40.78], [1.86, 4.76, 39.94], [1.93, 1.85, 39.85], [-3.8, 3.3, 39.85], [3.45, 3.3, 39.98], [3.44, 6.23, 39.98], [4.96, 4.77, 39.54], [-0.74, 3.31, 39.65], [-0.73, 6.23, 39.65], [-4.52, 4.77, 38.58], [-2.53, 4.76, 37.68], [3.24, 6.22, 37.65], [3.24, 3.31, 37.65], [-0.96, 3.33, 37.48], [-0.96, 6.2, 37.48], [0.64, 4.77, 37.31], [0.55, 7.68, 37.27], [0.55, 1.85, 37.27], [2.53, 4.77, 36.29], [4.44, 4.76, 35.3], [-1.24, 6.22, 35.31], [-1.24, 3.3, 35.31], [0.28, 7.7, 35.12], [0.29, 1.84, 35.13], [-3.88, 4.76, 34.97], [1.82, 3.32, 34.94], [1.83, 6.22, 34.94], [-1.93, 4.77, 33.96], [-0.03, 4.77, 32.9], [0.08, 1.85, 32.99], [0.05, 7.69, 32.97], [1.58, 3.37, 32.75], [1.56, 6.18, 32.74], [3.18, 4.79, 32.66], [-2.67, 3.31, 32.64], [-2.63, 6.26, 32.66], [5.16, 4.78, 31.61], [-4.31, 4.78, 30.68], [1.3, 6.25, 30.59], [1.35, 3.33, 30.62], [-2.9, 3.23, 30.34], [2.83, 1.95, 30.41], [-1.49, 4.8, 30.4], [4.46, 3.32, 30.35], [-1.24, 1.92, 30.43]], "largest_force_eV_per_A": 0.059}, "notes_on_the_results": {"warnings": ["The Fermi level has reached r²SCAN's own conduction band, whose carriers hold it back, so the barriers are less sure. The edges are read just behind the relaxed atoms.", "The joined cell has rearranged, moving an atom of O in MnO₂ by 3.2 Å, and another search could end elsewhere.", "The crystals have begun to react or mix, and the values include that. These atoms have lost at least half of their shortest bonds to their own crystal, and are bonded to the other: 2 O of MnO₂ (from Mn to Ta)."]}, "run_times": ["structure search with the learned potential PET-MAD and D3 (165 atoms): 427 s on 16 vCPUs (AMD EPYC).", "r²SCAN+rVV10 potentials and edges of a bulk crystal in our DFT code (6 atoms): 7 s on 16 vCPUs (AMD EPYC).", "HSE06 band edges of a bulk crystal in our DFT code (6 atoms): 12 s on 16 vCPUs (AMD EPYC).", "r²SCAN+rVV10 relaxation of a slab in our DFT code, 6 runs (45 to 165 atoms): 31 to 2,182 s each on 16 vCPUs (AMD EPYC, Intel Xeon).", "r²SCAN+rVV10 single point of a slab in our DFT code, 2 runs (165 atoms): 349 to 629 s each on 60 vCPUs (Intel Xeon).", "r²SCAN+rVV10 single point of a slab in our DFT code, 3 runs (45 to 120 atoms): 19 to 235 s each on 16 vCPUs (AMD EPYC, Intel Xeon)."]}